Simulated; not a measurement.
{"film": "amorphous In–Zn oxide (In:Zn = 2:1)", "defect": "two H in an oxygen vacancy", "series": "Pairs of H in oxygen vacancies in amorphous In–Zn oxide (In:Zn = 2:1), from site to site", "method": "Plane-wave PAW DFT in our DFT code, at the one k-point (¼, ¼, ¼) and at the film's own fixed lattice. r²SCAN found the structures, with the middle of a smooth cutoff at 330 eV in the searches and then at 540 eV. HSE06, DD-PBE0 and HISS are single points at those structures, at 510 eV. DD-PBE0 has 1/ε∞ = 0.246 of exact exchange, by the film's calculated ε∞, and HISS is a double range-separated hybrid. An even number of electrons was relaxed without spin, and then tested for a lower magnetic state in r²SCAN, but in the hybrids only at saddles with a narrow gap. \"HSE06, relaxed\" is no single point, but has each structure converged again in HSE06. At each charge DFT relaxed starting structures about the site, and for a full shell that stayed there a learned potential proposed more. The lowest form at the site was taken, which needn't be the lowest in the cell. Where hops were searched, it then settled, step by step, into any lower minimum that it reaches with its electrons kept, either over less than 0.2 eV or, if that minimum is no hop away, by a way no higher than its lowest hop. Values are for the settled form unless they say otherwise. At charge 0 only forms with both H on metals were searched, and others may lie lower. At +2, which was searched less widely, the pair is H₂, or one H on metal with a hydroxyl near it. A hop moves an O or H by over 1.5 Å to another site, or changes what an H is bonded to. It keeps any trapped electrons at every minimum and saddle on its way, and in r²SCAN has a barrier back of at least 0.15 eV. Its barrier is r²SCAN's highest saddle over the start, with no zero-point energy or correction for images. Where it has several, those within 0.1 eV of that one were tested too, and some lower ones, as where its prefactor is large. Its rate adds the waiting time over any of them that lengthens the wait by a quarter or more in some method. An untested one may still be the slowest. A rate is along that one way, and counts no time in any minimum but the start. A hop's end may fall further. A single hop may be undone, so these aren't the activation energies of diffusion. Climbing-image nudged elastic bands (NEBs) ran towards the likeliest neighbouring minima. A saddle was sought at each hump, and any that converged was relaxed down both sides, until saddles, or NEBs with no hump, joined the two ends, or a few rounds had run. The lowest hops found are given, with each sort of end in turn. Rates are from harmonic transition-state theory with quantum modes and no thermal expansion, times Skodje and Truhlar's tunnelling factor for a parabolic barrier. A prefactor is one saddle's rate divided by exp(−barrier/kT), so it includes the zero-point energy, which the barrier leaves out. Every method's rate has r²SCAN's prefactor, in which any other mode within 15 cm⁻¹ of zero counts as 15. The modes are the whole cell's, at the lower cutoff. Structures and charges are r²SCAN's. In, Ga and Zn count as bonded to O within 2.65, 2.35 and 2.5 Å, and to H within 2.45, 2.2 and 2.25. A bond to O is broken or made if it passes that by 0.15 Å on both sides. Coordinates are in Å from the O, the vacant site, the H or the middle of two H.", "film's_making": "The film is modelled by 8 cubic, periodic and stoichiometric cells of 168 atoms, with no surface and no hydrogen of their own. A learned potential cooled each from a melt, at 30 K/ps from 1,900 to 700 K, at no pressure. Most compositions were cooled more slowly, but those like this one then tend to crystallise. r²SCAN relaxed the cells to zero pressure, though a cube keeps a shear stress of about 1 GPa, and aged them: it put a vacancy (neutral, and +2) or a proton at each O, or a hydride beside each metal atom, relaxed, undid that and relaxed again, and kept any form that was over 0.04 eV lower with no O–O or metal–metal bond. A wider search can still find lower ones. A sputtered or ALD film isn't made so, and its structure may differ.", "known_errors": "At 34 sites r²SCAN's search was repeated with twice the effort and another seed. Of their 50 lowest barriers, 37 stayed within 0.05 eV. The rest moved by a median of 24%, and three several-fold, mostly as the defect began in another form. At the full cutoff and with opposite finite differences, 12 hops' r²SCAN prefactors moved by 0.08 of a decade (root mean square; 20%), but the harmonic approximation itself wasn't tested. Converged again in cells eight times as large, in r²SCAN at the lower cutoff, 61 barriers moved by 0.10 eV (root mean square; 12% of their mean), and most where the defect rearranges the film widely. Nine more had saddles whose filled level lay over r²SCAN's conduction edge or within 0.3 eV of it, and at least four of those ionised. Even with their electrons kept at the defect, the nine fell by 25% on average (17% in HSE06 at those structures), and two by over 75%. At the same structures, 31 r²SCAN barriers differed in VASP by 0.05 eV (root mean square; 6%). Against the RPA at the same structures, 36 barriers of defects with H were on average 12% lower in r²SCAN, and 7 to 8% in HSE06 and DD-PBE0, while HISS's scattered by 12%. For 24 of bare vacancies, the root mean square difference was 5% in HSE06 and DD-PBE0, 10% in r²SCAN and 14% in HISS.", "lab_check": "We found no measured barrier or rate that is known to be this defect's, so these values are unchecked. Models of films' anneals and transistors' drift that were built on like calculations have missed their tests against measurements.", "cell": {"atoms": "In48 Zn24 O96", "side_Å": 12.98, "film's_density_g/cm³": 6.48}, "site": "cell 5, site 156 (In4), an O that was chosen at random, apart from its cell's others", "charges": [{"charge": "0", "start": {"vacant_O_site_in_the_perfect_film": {"its_metals_(and_how_many_O_each_has)": "In at 2.07 Å (5 O), In at 2.15 Å (6 O), In at 2.23 Å (6 O), In at 2.52 Å (6 O)", "Bader_charge_e": -1.29, "electron's_potential_energy_over_the_mean_at_O_eV": -0.0}, "hydrogen_is": "two H on metals", "hydrogen": [{"nearest_O_Å": 2.692, "its_metals": "In at 1.75 Å (4 O), In at 2.45 Å (5 O)", "other_H_Å": 2.379, "Bader_charge_e": -0.42}, {"nearest_O_Å": 2.44, "its_metals": "In at 1.81 Å (4 O), In at 2.16 Å (5 O)", "other_H_Å": 2.379, "Bader_charge_e": -0.42}]}, "search": "31 relaxations at neighbouring places, 14 NEBs and 13 saddles", "ionising": "It can give electrons to the conduction band, as it becomes one H on metal and a hydroxyl. In r²SCAN the lowest such way found has its top 0.65 eV over the start. That is only an upper bound, and has no rate, since the band lies well over its true edge at this k-point. That way is lower than any hop that was found at this charge, so in r²SCAN it would probably ionise first.", "hops": [{"hop": "from two H on metals to H₂", "saddles_on_the_way": 1, "H_moves_Å": [3.09, 0.99], "film's_change": {"furthest_move": "In by 0.62 Å", "move_over_0.5_Å": "1 In"}, "saddle": {"its_unstable_mode_moves_most": "H", "hydrogen": [{"nearest_O_Å": 2.601, "its_metals": "In at 2.00 Å (4 O), In at 2.44 Å (5 O)", "other_H_Å": 0.927, "Bader_charge_e": -0.09}, {"nearest_O_Å": 2.326, "its_metals": "In at 1.92 Å (4 O)", "other_H_Å": 0.927, "Bader_charge_e": -0.2}], "atoms_within_3.5_Å_of_the_moving_H_xyz": "H 0.00 0.00 0.00; H -0.22 -0.49 -0.76; In -0.63 1.59 1.02; In 1.33 -2.00 0.43; In -1.91 -0.45 -1.67; O -1.95 1.54 -0.77; O 0.32 -2.69 -1.25; O 1.57 0.64 -2.55; O 0.14 -2.34 2.12; Zn 1.11 2.35 -1.81; O -2.39 -2.02 0.64; O 0.37 3.25 -0.17; O 2.79 -0.94 1.51; O -2.68 0.91 1.82"}, "end": {"hydrogen_is": "H₂", "hydrogen": [{"nearest_O_Å": 2.283, "its_metals": "In at 2.10 Å (4 O)", "other_H_Å": 0.783, "Bader_charge_e": -0.12}, {"nearest_O_Å": 1.728, "its_metals": "In at 2.17 Å (4 O)", "other_H_Å": 0.783, "Bader_charge_e": 0.09}], "trapped_electrons": {"of_the_highest_filled_level": "In with 4 O has 32% (and gains 0.84 e), In with 5 O has 4% (and gains 0.12 e)", "closest_of_those_metals": "In–In at 3.85 Å, against 3.87 in the perfect film"}}, "end_over_the_start_eV": {"r²SCAN": 0.78, "HSE06": 0.83, "DD-PBE0": 0.85, "HISS": 1.05, "HSE06, relaxed": 0.84}, "barrier_eV": {"r²SCAN": 1.09, "HSE06": 1.19, "DD-PBE0": 1.22, "HISS": 1.41, "HSE06, relaxed": 1.18}, "barrier's_range_across_methods": {"eV": 0.32, "percent_of_their_mean": 26}, "repeats": [{"method": "r²SCAN in VASP 6.6.1, with its usual PAW potentials (In_d, Ga_d, Zn, O and H), at 600 eV and at the same k-point and structures. Where a filled level lies within 0.5 eV of the conduction edge, the lower of a singlet and a triplet is taken. A charged cell's PBEsol start warns of BRMIX, as it begins from neutral atoms.", "barrier_eV": 1.12}], "notes": ["At the saddle, in r²SCAN and HSE06, the highest filled level lies over the conduction edge or within 0.3 eV of it, so in a larger cell the band may take its electrons.", "At the end, in r²SCAN and HSE06, the highest filled level lies over the conduction edge or within 0.3 eV of it, so in a larger cell the band may take its electrons.", "It has no rates, as the start or the saddle has another imaginary mode, or the saddle none."]}, {"hop": "H moves among the metals", "saddles_on_the_way": 2, "H_moves_Å": [4.15, 1.88], "film's_change": {"furthest_move": "O by 0.97 Å", "move_over_0.5_Å": "1 O and 1 In", "bonds_broken": "3 In–O", "bonds_made": "2 In–O"}, "saddle": {"its_unstable_mode_moves_most": "H", "hydrogen": [{"nearest_O_Å": 2.307, "its_metals": "Zn at 1.65 Å (4 O), In at 1.77 Å (4 O)", "other_H_Å": 2.84, "Bader_charge_e": -0.4}, {"nearest_O_Å": 2.807, "its_metals": "In at 1.80 Å (4 O), In at 2.21 Å (5 O)", "other_H_Å": 2.84, "Bader_charge_e": -0.45}], "atoms_within_3.5_Å_of_the_moving_H_xyz": "H 0.00 0.00 0.00; Zn -1.59 0.18 -0.41; In 1.39 -0.19 1.08; O 1.75 -1.37 -0.60; O -1.46 0.82 1.61; O -0.95 -0.81 -2.17; Zn 0.15 -2.13 -1.33; O -1.32 2.10 -0.75; H 1.81 1.44 -1.65; O 2.03 1.77 1.48; O 0.75 -1.30 2.75; In 0.60 2.76 -1.54; In -1.09 2.89 1.42; In -1.15 -0.44 3.23; O -3.48 0.08 -0.08", "imaginary_wavenumber_cm⁻¹": 273}, "end": {"hydrogen_is": "two H on metals", "hydrogen": [{"nearest_O_Å": 2.401, "its_metals": "Zn at 1.63 Å (4 O), Zn at 1.80 Å (4 O)", "other_H_Å": 4.303, "Bader_charge_e": -0.41}, {"nearest_O_Å": 2.779, "its_metals": "In at 1.78 Å (4 O), In at 2.21 Å (5 O)", "other_H_Å": 4.303, "Bader_charge_e": -0.45}]}, "end_over_the_start_eV": {"r²SCAN": 0.65, "HSE06": 0.72, "DD-PBE0": 0.73, "HISS": 0.9, "HSE06, relaxed": 0.72}, "barrier_eV": {"r²SCAN": 1.32, "HSE06": 1.3, "DD-PBE0": 1.31, "HISS": 1.36, "HSE06, relaxed": 1.29}, "barrier's_range_across_methods": {"eV": 0.08, "percent_of_their_mean": 6}, "zero-point_change_eV": 0.0, "rates": {"100 °C": {"prefactor_THz": 29.0, "log10_of_the_rate_per_second": {"r²SCAN": -4.3, "HSE06": -4.0, "DD-PBE0": -4.2, "HISS": -4.9, "HSE06, relaxed": -3.9}, "range_in_decades": 1.0, "H's_rate_over_D's": 1.1}, "250 °C": {"prefactor_THz": 35.0, "log10_of_the_rate_per_second": {"r²SCAN": 0.9, "HSE06": 1.1, "DD-PBE0": 1.0, "HISS": 0.4, "HSE06, relaxed": 1.2}, "range_in_decades": 0.7, "H's_rate_over_D's": 1.2}, "400 °C": {"prefactor_THz": 39.0, "log10_of_the_rate_per_second": {"r²SCAN": 3.7, "HSE06": 3.9, "DD-PBE0": 3.8, "HISS": 3.4, "HSE06, relaxed": 4.0}, "range_in_decades": 0.6, "H's_rate_over_D's": 1.2}}, "notes": ["At the end, in r²SCAN, the highest filled level lies over the conduction edge or within 0.3 eV of it, so in a larger cell the band may take its electrons."]}]}], "note_on_the_runs": "A run of rough relaxations has up to four, with the time of all and the steps of the longest.", "run_times": ["rough r²SCAN relaxations of a search, in our DFT code (169 atoms): 659 s on 4 vCPUs (AMD EPYC).", "rough r²SCAN relaxations of a search, in our DFT code, 7 runs (169 atoms): 237 to 480 s each on 8 vCPUs (AMD EPYC).", "rough r²SCAN bands, with their saddles and descents, in our DFT code, 14 runs (169 atoms): 68 to 1,613 s each on 8 vCPUs (AMD EPYC).", "r²SCAN saddle search and single point, in our DFT code, 3 runs (169 atoms): 194 to 209 s each on 8 vCPUs (AMD EPYC).", "single points in HSE06, DD-PBE0, HISS, with the search for lower states, in our DFT code, 4 runs (169 atoms): 48 to 106 s each on one H200.", "HSE06 saddle search and single point, in our DFT code, 2 runs (169 atoms): 30 to 31 s each on one H200.", "r²SCAN relaxation and single point, in our DFT code, 2 runs (169 atoms): 160 to 206 s each on 8 vCPUs (AMD EPYC).", "HSE06 relaxation and single point, in our DFT code, 2 runs (169 atoms): 25 to 28 s each on one H200.", "the whole cell's rough r²SCAN force constants, by finite differences, in our DFT code, 3 runs (169 atoms): 176 to 199 s each on one H200."]}